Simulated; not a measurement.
{"formula": "La2MnRh2", "space_group": "Immm", "property": "magnetic ground state among collinear orders", "method": {"name": "r²SCAN", "program": "dft", "known_error": "On metals of V to Ni other than oxides and halides in our tests, it told rightly whether a magnet has a net moment or is an antiferromagnet in 82 of 96, made strong magnets' net moments 14% too large on average, and gave moments to 13 of 22 that have no magnetic order. Its competing phases and elements may have used any of our builds. Put on one zero, their energies agreed within 0.13 meV per atom in nine of ten, but about one magnetic run in fifty ended in another state."}, "notes": ["The moments are spins alone, and a site's is that within a sphere whose radius is about 0.4 of its atom's shortest bond.", "Plain r²SCAN's moments in the antiferromagnetic metals that we tested were about right where the measured ones are large, but 1 to 2 μB too high where those are about 2 μB or less. Plain r²SCAN also gives moments, small or large, to many metals that have no magnetic order."], "caution": "Some of these results are doubtful; see the notes after them.", "values": {"magnetic_order": "antiferromagnetic", "kind_of_order_is_decided_in_this_method": true, "net_moment_μB_per_formula_unit": 0.0, "site_moments_μB": {"Mn": [3.9, -3.9]}, "list_of_orders": [{"order": "the ground state's order (spins opposed in all of the Mn–Mn pairs at 4.27 Å, half at 5.71 Å and all at 5.99 Å)", "energy_meV_per_magnetic_atom": -62}, {"order": "spins opposed in all of the Mn–Mn pairs at 4.27 Å, half at 5.71 Å and none at 5.99 Å", "energy_meV_per_magnetic_atom": -52}, {"order": "spins opposed in none of the Mn–Mn pairs at 4.27 Å, half at 5.71 Å and all at 5.99 Å", "energy_meV_per_magnetic_atom": -12.2}, {"order": "parallel spins", "energy_meV_per_magnetic_atom": 0}]}, "structure": {"cell": {"a": 4.302, "b": 5.933, "c": 8.714}, "sites": [["La", "4i", 0, 0, 0.3022], ["Mn", "2b", 0, 0.5, 0.5], ["Rh", "4g", 0, 0.2492, 0]], "relaxed_in": "r²SCAN", "starting_structure": "a guess, made by putting other elements into a known structure and scaling its cell"}, "ground_state": {"method": "r²SCAN", "program": "dft", "energy_above_hull_meV_per_atom": 40}, "notes_on_the_results": {"notes": ["By their coarse meshes of k-points, the list's energies can be several meV off.", "Spins are opposed in all of the Mn–Mn pairs at 4.30 Å and in half at 5.69 Å. The spins form alternating (110) layers, 3.5 Å apart.", "This is the lowest state found from five collinear starts. The list's distances and energies, per Mn, are from rougher runs with fewer k-points, on the structure relaxed from parallel spins. With the two compared states relaxed and with the full k-points, this state lies 69 meV per Mn below parallel spins. The list leaves out further states, from +13.4 up.", "In its magnetic order, a distortion strains the crystal by up to 0.5% and shifts atoms by up to 0.02 Å, which is averaged out in the structure that is given."]}}